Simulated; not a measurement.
{"material": "Fm-3m CaF₂(110) on F-43m CdSe(110)", "family": "junctions of semiconductors and insulators", "design": {"substrate": "CdSe F-43m", "film": "CaF2", "fit": 1}, "method": "One abrupt interface between two stoichiometric slabs in vacuum, at 0 K, with the film strained to the substrate. Indices are on the axes of each space group's standard setting. Each crystal was relaxed beforehand in r²SCAN+rVV10 in VASP. The learned potential PET-MAD ranked its faces and endings, and with D3 chose the arrangement, and but for magnetic metals and some other magnets set the film's thinning and inner displacements and each slab's far face, which DFT holds as they are. r²SCAN+rVV10 in our DFT code (PAW, 480 eV, dipole correction) relaxed up to 6 Å on each side of the interface, and the same atoms of each slab alone, for up to three pairs of endings. The values are those of the pair with the highest work of separation less the cost of its two cuts, which is the potential's less what the bare slabs gain in DFT. Band edges are those of the unstrained bulk crystals in HSE06, plus any spin–orbit shift from r²SCAN in VASP, lined up by the atoms' potentials in each slab's middle, and followed to the interface along any field there.", "check_against_measurements": {"summary": "The valence offsets were compared with published measurements on 103 pairs, whatever face was measured, and the conduction offsets on 40, many of them derived from measured gaps. They were 0.91 and 0.93 eV off (root mean square). Half of the valence offsets were within 0.38 eV, but 19 missed by over 1 eV, and the worst by 3.9 eV. Sorted afterwards, those with a face that is said to be made neutral by a partly filled plane, or with a warning of a field, did no better than predicting no change, and those with a gap of over 6 eV were about 1.2 eV off. The work and the dipole are unchecked. About a fifth of the library was added after this comparison: most of its magnets, ordered alloys and semimetals, every crystal of over 24 atoms, and those with Pr, Nd or a noble gas.", "properties": {"valence offset": {"bar": "missed, with a mean error in a change of 0.92 eV, against a bar of 0.35 and 1.76 for predicting no change", "least_change_taken_as_resolved": "0.95 eV"}, "conduction offset": {"bar": "missed, with a mean error in a change of 0.70 eV, against a bar of 0.35 and 1.42 for predicting no change", "least_change_taken_as_resolved": "0.95 eV"}}}, "known_limit": "Our DFT code often warns that a k-mesh, which is shifted off Γ, lacks the crystal's symmetry. For 107 bulk crystals with that warning, the HSE06 gaps were within 0.1 eV of VASP's. Its effect on the slabs is untested.", "warnings": ["Nothing tests how far the two crystals would react in time, or whether this interface could be grown. Other faces, endings or oxygen contents can give very different values."], "substrate": {"formula": "CdSe", "space_group": "F-43m", "lattice_lengths_A": [6.111, 6.111, 6.111], "face": "(110)", "cells_in_the_ending": 1, "outer_planes_before_relaxing": "CdSe, CdSe at 2.2 Å", "on_the_relaxed_bare_face": "each element's outermost atom lies at a depth of 0.0 Å for Se and 0.7 Å for Cd", "hse06_gap_eV": 1.39, "r2scan_rvv10_gap_without_spin_orbit_coupling_eV": 1.01, "spin_orbit_coupling_included": true, "bare_ionisation_energy_eV": 6.18, "bare_electron_affinity_eV": 4.79}, "film": {"formula": "CaF2", "space_group": "Fm-3m", "lattice_lengths_A": [5.427, 5.427, 5.427], "face": "(110)", "cells_in_the_ending": 1, "outer_planes_before_relaxing": "CaF₂, CaF₂ at 1.9 Å", "on_the_relaxed_bare_face": "each element's outermost atom lies at a depth of 0.0 Å for F and 0.2 Å for Ca", "note": "The lattice lengths are the unstrained crystal's, and the bare levels the strained film's.", "hse06_gap_eV": 9.49, "r2scan_rvv10_gap_without_spin_orbit_coupling_eV": 7.94, "spin_orbit_coupling_included": false, "bare_ionisation_energy_eV": 8.75, "bare_electron_affinity_eV": -0.74}, "fit": "4 cells of CaF₂(110) on 3 of CdSe(110), with [1-10] along [1-1-2], in 79.2 Å² and 186 atoms; the film is strained by −2.5% and −2.5% in the plane and +2.3% along its normal", "values": {"valence_offset_eV": -3.63, "conduction_offset_eV": 4.48, "work_of_separation_J_per_m2": 0.31, "shortest_distance_across_A": 2.26, "interface_dipole_eV": -1.06, "alignment": "straddling (type I), with the lower conduction edge in CdSe and the higher valence edge in CdSe"}, "standard_errors": {}, "definitions": {"valence_offset_eV": "The film's valence edge less the substrate's.", "conduction_offset_eV": "The film's conduction edge less the substrate's.", "work_of_separation_J_per_m2": "The energy to part the interface into two relaxed slabs, with the film still strained.", "shortest_distance_across_A": "The shortest distance between an atom of the substrate and one of the film.", "interface_dipole_eV": "How far joining raises the film's levels against the substrate's, from where a common vacuum level puts them."}, "search": ["the learned potential PET-MAD, with D3's dispersion, relaxed 32 placings, and has a work of separation of 0.37 J/m² for this one", "CdSe ends, before relaxing and in one cell of its face, in CdSe, CdSe at 2.2 Å", "CaF₂ ends, before relaxing and in one cell of its face, in CaF₂, CaF₂ at 1.9 Å"], "other_endings": [], "bonding": "shortest distance across 2.26 Å (F–Cd, the film's atom first); contacts within 1.17 times their covalent radii and 0.7 Å of both atoms' shortest: F–Cd 1.3 per nm² at 2.26 Å, Ca–Se 2.5 per nm² at 3.06–3.24 Å, Ca–Cd 1.3 per nm² at 3.73 Å", "structure": {"cell_A": [[4.321, 6.111, 0.0], [-8.642, 6.111, 0.0], [0.0, 0.0, 56.0]], "symbols": "Cd Se Cd Se Cd Se Cd Se Cd Se Cd Se Cd Se Cd Se Cd Se Cd Se Cd Se Cd Se Cd Se Cd Se Cd Se Cd Se Cd Se Cd Se Cd Se Cd Se Cd Se Cd Se Cd Se Cd Se Cd Se Cd Se Cd Se Cd Se Cd Se Cd Se Cd Se Cd Se Cd Se Ca F F Ca F F Ca F F Ca F F Ca F F Ca F F Ca F F Ca F F Ca F F Ca F F Ca F F Ca F F Ca F F Ca F F Ca F F Ca F F Ca F F Ca F F Ca F F Ca F F Ca F F Ca F F Ca F F Ca F F Ca F F Ca F F Ca F F Ca F F Ca F F Ca F F Ca F F Ca F F Ca F F Ca F F Ca F F Ca F F Ca F F Ca F F Ca F F Ca F F", "substrate_atoms": 66, "positions_from_the_learned_potential_A": [[-4.32, 6.59, 7.62], [-2.15, 7.8, 6.89], [-2.16, 9.18, 9.11], [-4.32, 10.71, 9.28], [-4.32, 6.15, 11.44], [-2.16, 7.68, 11.35], [-2.16, 9.17, 13.54], [-4.32, 10.69, 13.54], [-4.32, 6.11, 15.7], [-2.16, 7.64, 15.7], [-2.16, 9.17, 17.86], [-4.32, 10.69, 17.86], [-4.32, 6.11, 20.03], [-2.16, 7.64, 20.03], [-2.16, 9.17, 22.19], [-4.32, 10.69, 22.19], [-4.3, 6.09, 24.39], [-2.18, 7.69, 24.39], [-2.19, 9.19, 26.64], [-4.38, 10.66, 26.51], [-4.27, 6.45, 28.54], [-2.09, 7.79, 28.86], [0.0, 0.48, 7.62], [-6.48, 7.8, 6.89], [2.17, 3.07, 9.11], [0.0, 4.6, 9.28], [0.01, 0.04, 11.44], [-6.48, 7.68, 11.35], [2.16, 3.06, 13.54], [-0.0, 4.58, 13.54], [0.0, 0.0, 15.7], [-6.48, 7.64, 15.7], [2.16, 3.06, 17.86], [-0.0, 4.58, 17.86], [-0.0, 0.0, 20.03], [-6.48, 7.64, 20.03], [2.16, 3.06, 22.19], [-0.0, 4.58, 22.19], [4.3, 6.09, 24.37], [-6.49, 7.59, 24.3], [-6.48, 9.05, 26.5], [0.04, 4.56, 26.36], [-0.1, 0.14, 28.51], [-6.55, 7.71, 28.7], [0.0, 6.59, 7.62], [-2.15, 1.69, 6.89], [-2.16, 3.07, 9.11], [-4.32, 4.6, 9.28], [0.01, 6.15, 11.44], [-2.16, 1.57, 11.35], [-2.16, 3.06, 13.54], [-4.32, 4.58, 13.54], [0.0, 6.11, 15.7], [2.16, 7.64, 15.7], [-2.16, 3.06, 17.86], [-4.32, 4.58, 17.86], [0.0, 6.11, 20.03], [-2.16, 1.53, 20.03], [-2.16, 3.06, 22.19], [-4.32, 4.58, 22.19], [-0.02, 6.18, 24.27], [-2.16, 1.55, 24.34], [-2.18, 3.12, 26.5], [-4.34, 4.63, 26.59], [-0.02, 6.57, 27.95], [-2.19, 1.68, 28.67], [0.91, 2.91, 48.93], [-7.76, 6.75, 49.11], [-1.22, 2.12, 49.11], [-2.34, 2.91, 47.2], [-0.16, 3.66, 47.11], [-6.67, 8.27, 47.1], [0.9, 2.91, 45.14], [-7.72, 6.72, 45.17], [-1.27, 2.16, 45.17], [-2.34, 2.91, 43.2], [-0.16, 3.66, 43.2], [-6.67, 8.27, 43.2], [0.9, 2.91, 41.24], [-7.72, 6.72, 41.24], [-1.27, 2.16, 41.24], [-2.34, 2.91, 39.27], [-0.16, 3.66, 39.27], [-6.67, 8.27, 39.27], [0.9, 2.91, 37.31], [-7.72, 6.72, 37.31], [-1.27, 2.16, 37.31], [-2.34, 2.93, 35.38], [-0.15, 3.65, 35.37], [-6.64, 8.26, 35.25], [0.95, 2.89, 33.34], [-7.8, 6.57, 33.3], [-1.22, 2.18, 33.45], [-2.25, 2.84, 31.53], [-0.08, 3.65, 31.4], [-6.45, 8.14, 31.72], [-3.41, 5.96, 48.93], [-3.44, 3.69, 49.11], [-5.54, 5.18, 49.11], [-6.66, 5.96, 47.2], [-4.48, 6.72, 47.11], [-2.35, 5.21, 47.1], [-3.42, 5.96, 45.14], [-3.4, 3.66, 45.17], [-5.59, 5.21, 45.17], [-6.66, 5.97, 43.2], [-4.48, 6.72, 43.2], [-2.35, 5.21, 43.2], [-3.42, 5.97, 41.24], [-3.4, 3.66, 41.24], [-5.59, 5.21, 41.24], [-6.66, 5.97, 39.27], [-4.48, 6.72, 39.27], [-2.35, 5.21, 39.27], [-3.42, 5.97, 37.31], [-3.4, 3.66, 37.31], [-5.59, 5.21, 37.31], [-6.64, 5.95, 35.34], [-4.46, 6.71, 35.33], [-2.36, 5.21, 35.33], [-3.36, 5.91, 33.29], [-3.37, 3.64, 33.39], [-5.52, 5.27, 33.35], [-6.63, 5.94, 31.46], [-4.47, 6.59, 30.97], [-2.24, 5.13, 31.41], [3.07, 5.96, 48.93], [-5.6, 9.8, 49.11], [0.94, 5.18, 49.11], [-0.17, 5.96, 47.2], [2.0, 6.72, 47.11], [-4.51, 11.32, 47.1], [3.07, 5.96, 45.14], [-5.56, 9.77, 45.17], [0.89, 5.21, 45.17], [-0.18, 5.97, 43.2], [2.0, 6.72, 43.2], [-4.51, 11.32, 43.2], [3.06, 5.97, 41.24], [-5.56, 9.77, 41.24], [0.89, 5.21, 41.24], [-0.18, 5.97, 39.27], [2.0, 6.72, 39.27], [-4.51, 11.32, 39.27], [3.06, 5.97, 37.31], [-5.56, 9.77, 37.31], [0.89, 5.21, 37.31], [-0.2, 5.96, 35.4], [1.97, 6.74, 35.39], [-4.51, 11.32, 35.38], [3.0, 6.01, 33.51], [-5.39, 9.92, 33.24], [0.89, 5.17, 33.49], [-0.11, 5.93, 31.61], [2.09, 6.61, 31.54], [-4.24, 11.2, 30.4], [-1.25, 9.02, 48.93], [-1.28, 6.75, 49.11], [-3.38, 8.24, 49.11], [-4.5, 9.02, 47.2], [-2.32, 9.78, 47.11], [-0.19, 8.27, 47.1], [-1.26, 9.02, 45.14], [-1.24, 6.72, 45.17], [-3.43, 8.27, 45.17], [-4.5, 9.02, 43.2], [-2.32, 9.77, 43.2], [-0.19, 8.27, 43.2], [-1.26, 9.02, 41.24], [-1.24, 6.72, 41.24], [-3.43, 8.27, 41.24], [-4.5, 9.02, 39.27], [-2.32, 9.77, 39.27], [-0.19, 8.27, 39.27], [-1.26, 9.02, 37.31], [-1.24, 6.72, 37.31], [-3.43, 8.27, 37.31], [-4.47, 9.01, 35.31], [-2.32, 9.76, 35.27], [-0.2, 8.28, 35.34], [-1.23, 9.0, 33.31], [-1.22, 6.7, 33.42], [-3.47, 8.16, 33.27], [-4.42, 8.98, 31.35], [-2.35, 9.83, 31.53], [-0.06, 8.19, 31.47]], "relaxed_positions_A": [[-4.32, 6.59, 7.62], [-2.15, 7.8, 6.89], [-2.16, 9.18, 9.11], [-4.32, 10.71, 9.28], [-4.32, 6.15, 11.44], [-2.16, 7.68, 11.35], [-2.16, 9.17, 13.54], [-4.32, 10.69, 13.54], [-4.32, 6.11, 15.7], [-2.16, 7.64, 15.7], [-2.16, 9.17, 17.86], [-4.32, 10.69, 17.86], [-4.32, 6.11, 20.03], [-2.16, 7.64, 20.03], [-2.16, 9.17, 22.19], [-4.32, 10.69, 22.19], [-4.3, 6.1, 24.36], [-2.17, 7.69, 24.4], [-2.18, 9.19, 26.62], [-4.37, 10.66, 26.51], [-4.26, 6.45, 28.51], [-2.1, 7.82, 28.87], [0.0, 0.48, 7.62], [-6.48, 7.8, 6.89], [2.17, 3.07, 9.11], [0.0, 4.6, 9.28], [0.01, 0.04, 11.44], [-6.48, 7.68, 11.35], [2.16, 3.06, 13.54], [0.0, 4.58, 13.54], [0.0, 0.0, 15.7], [-6.48, 7.64, 15.7], [2.16, 3.06, 17.86], [0.0, 4.58, 17.86], [0.0, 0.0, 20.03], [-6.48, 7.64, 20.03], [2.16, 3.06, 22.19], [0.0, 4.58, 22.19], [4.3, 6.09, 24.36], [-6.49, 7.6, 24.31], [-6.48, 9.05, 26.51], [0.04, 4.57, 26.38], [-0.11, 0.14, 28.51], [-6.54, 7.7, 28.73], [0.0, 6.59, 7.62], [-2.15, 1.69, 6.89], [-2.16, 3.07, 9.11], [-4.32, 4.6, 9.28], [0.01, 6.15, 11.44], [-2.16, 1.57, 11.35], [-2.16, 3.06, 13.54], [-4.32, 4.58, 13.54], [0.0, 6.11, 15.7], [2.16, 7.64, 15.7], [-2.16, 3.06, 17.86], [-4.32, 4.58, 17.86], [0.0, 6.11, 20.03], [-2.16, 1.53, 20.03], [-2.16, 3.06, 22.19], [-4.32, 4.58, 22.19], [-0.01, 6.17, 24.26], [-2.15, 1.55, 24.35], [-2.17, 3.13, 26.48], [-4.34, 4.64, 26.58], [-0.03, 6.61, 27.93], [-2.19, 1.7, 28.67], [0.91, 2.91, 48.91], [-7.76, 6.75, 49.09], [-1.22, 2.12, 49.09], [-2.33, 2.91, 47.18], [-0.16, 3.66, 47.08], [-6.66, 8.27, 47.08], [0.91, 2.91, 45.12], [-7.71, 6.71, 45.15], [-1.27, 2.16, 45.15], [-2.34, 2.91, 43.18], [-0.16, 3.66, 43.18], [-6.67, 8.27, 43.18], [0.91, 2.91, 41.21], [-7.72, 6.72, 41.21], [-1.27, 2.16, 41.21], [-2.34, 2.91, 39.25], [-0.16, 3.66, 39.25], [-6.67, 8.27, 39.25], [0.91, 2.91, 37.29], [-7.72, 6.72, 37.29], [-1.27, 2.16, 37.29], [-2.34, 2.93, 35.36], [-0.15, 3.65, 35.37], [-6.65, 8.26, 35.26], [0.95, 2.89, 33.34], [-7.81, 6.56, 33.3], [-1.22, 2.17, 33.45], [-2.25, 2.84, 31.51], [-0.08, 3.64, 31.43], [-6.42, 8.13, 31.78], [-3.41, 5.96, 48.91], [-3.43, 3.69, 49.09], [-5.54, 5.18, 49.09], [-6.65, 5.96, 47.18], [-4.48, 6.72, 47.08], [-2.34, 5.21, 47.08], [-3.41, 5.96, 45.12], [-3.39, 3.66, 45.15], [-5.59, 5.21, 45.15], [-6.66, 5.97, 43.18], [-4.48, 6.72, 43.18], [-2.35, 5.21, 43.18], [-3.42, 5.97, 41.21], [-3.4, 3.66, 41.21], [-5.59, 5.21, 41.21], [-6.66, 5.97, 39.25], [-4.48, 6.72, 39.25], [-2.35, 5.21, 39.25], [-3.42, 5.97, 37.29], [-3.4, 3.66, 37.29], [-5.59, 5.21, 37.29], [-6.63, 5.95, 35.31], [-4.47, 6.72, 35.33], [-2.36, 5.22, 35.32], [-3.37, 5.92, 33.25], [-3.37, 3.64, 33.39], [-5.53, 5.26, 33.36], [-6.62, 5.94, 31.46], [-4.45, 6.58, 31.04], [-2.23, 5.11, 31.41], [3.07, 5.96, 48.91], [-5.6, 9.8, 49.09], [0.94, 5.18, 49.09], [-0.17, 5.96, 47.18], [2.0, 6.72, 47.08], [-4.5, 11.32, 47.08], [3.07, 5.96, 45.12], [-5.55, 9.77, 45.15], [0.89, 5.21, 45.15], [-0.17, 5.97, 43.18], [2.0, 6.72, 43.18], [-4.51, 11.32, 43.18], [3.07, 5.97, 41.21], [-5.56, 9.77, 41.21], [0.89, 5.21, 41.21], [-0.17, 5.97, 39.25], [2.0, 6.72, 39.25], [-4.51, 11.32, 39.25], [3.07, 5.97, 37.29], [-5.56, 9.77, 37.29], [0.89, 5.21, 37.29], [-0.2, 5.96, 35.38], [1.98, 6.74, 35.38], [-4.51, 11.32, 35.39], [3.01, 6.01, 33.5], [-5.38, 9.93, 33.25], [0.89, 5.16, 33.49], [-0.11, 5.92, 31.59], [2.08, 6.6, 31.56], [-4.24, 11.2, 30.44], [-1.25, 9.02, 48.91], [-1.27, 6.75, 49.09], [-3.38, 8.24, 49.09], [-4.49, 9.02, 47.18], [-2.32, 9.78, 47.08], [-0.18, 8.27, 47.08], [-1.25, 9.02, 45.12], [-1.23, 6.71, 45.15], [-3.43, 8.27, 45.15], [-4.5, 9.02, 43.18], [-2.32, 9.77, 43.18], [-0.19, 8.27, 43.18], [-1.25, 9.02, 41.21], [-1.24, 6.72, 41.21], [-3.43, 8.27, 41.21], [-4.5, 9.02, 39.25], [-2.32, 9.77, 39.25], [-0.19, 8.27, 39.25], [-1.25, 9.02, 37.29], [-1.24, 6.72, 37.29], [-3.43, 8.27, 37.29], [-4.47, 9.01, 35.28], [-2.32, 9.76, 35.27], [-0.2, 8.27, 35.34], [-1.23, 9.0, 33.31], [-1.22, 6.7, 33.41], [-3.46, 8.17, 33.28], [-4.42, 8.98, 31.35], [-2.36, 9.83, 31.56], [-0.06, 8.17, 31.5]], "largest_force_eV_per_A": 0.064}, "notes_on_the_results": {"warnings": ["In the slab of CaF₂, the elements' potentials have shifted from the bulk's by amounts that differ by 0.25 eV, and their mean places its edges."]}, "run_times": ["structure search with the learned potential PET-MAD and D3 (186 atoms): 354 s on 16 vCPUs (AMD EPYC).", "r²SCAN+rVV10 potentials and edges of a bulk crystal in our DFT code, 2 runs (2 to 3 atoms): 6 to 9 s each on 16 vCPUs (Intel Xeon).", "HSE06 band edges of a bulk crystal in our DFT code, 2 runs (2 to 3 atoms): 5 to 11 s each on 16 vCPUs (Intel Xeon).", "r²SCAN+rVV10 relaxation of a slab in our DFT code, 3 runs (66 to 186 atoms): 45 to 576 s each on 16 vCPUs (AMD EPYC).", "r²SCAN+rVV10 single point of a slab in our DFT code, 3 runs (66 to 186 atoms): 51 to 418 s each on 16 vCPUs (AMD EPYC, Intel Xeon)."]}